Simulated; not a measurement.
{"material": "Fm-3m Mg₂Ge(110) on F-43m BP(110)", "family": "junctions of semiconductors and insulators", "design": {"substrate": "BP", "film": "Mg2Ge", "fit": 1}, "method": "One abrupt interface between two stoichiometric slabs in vacuum, at 0 K, with the film strained to the substrate. Indices are on the axes of each space group's standard setting. Each crystal was relaxed beforehand in r²SCAN+rVV10 in VASP. The learned potential PET-MAD ranked its faces and endings, and with D3 chose the arrangement, and but for magnetic metals and some other magnets set the film's thinning and inner displacements and each slab's far face, which DFT holds as they are. r²SCAN+rVV10 in our DFT code (PAW, 480 eV, dipole correction) relaxed up to 6 Å on each side of the interface, and the same atoms of each slab alone, for up to three pairs of endings. The values are those of the pair with the highest work of separation less the cost of its two cuts, which is the potential's less what the bare slabs gain in DFT. Band edges are those of the unstrained bulk crystals in HSE06, plus any spin–orbit shift from r²SCAN in VASP, lined up by the atoms' potentials in each slab's middle, and followed to the interface along any field there.", "check_against_measurements": {"summary": "The valence offsets were compared with published measurements on 103 pairs, whatever face was measured, and the conduction offsets on 40, many of them derived from measured gaps. They were 0.91 and 0.93 eV off (root mean square). Half of the valence offsets were within 0.38 eV, but 19 missed by over 1 eV, and the worst by 3.9 eV. Sorted afterwards, those with a face that is said to be made neutral by a partly filled plane, or with a warning of a field, did no better than predicting no change, and those with a gap of over 6 eV were about 1.2 eV off. The work and the dipole are unchecked. About a fifth of the library was added after this comparison: most of its magnets, ordered alloys and semimetals, every crystal of over 24 atoms, and those with Pr, Nd or a noble gas.", "properties": {"valence offset": {"bar": "missed, with a mean error in a change of 0.92 eV, against a bar of 0.35 and 1.76 for predicting no change", "least_change_taken_as_resolved": "0.95 eV"}, "conduction offset": {"bar": "missed, with a mean error in a change of 0.70 eV, against a bar of 0.35 and 1.42 for predicting no change", "least_change_taken_as_resolved": "0.95 eV"}}}, "known_limit": "Our DFT code often warns that a k-mesh, which is shifted off Γ, lacks the crystal's symmetry. For 107 bulk crystals with that warning, the HSE06 gaps were within 0.1 eV of VASP's. Its effect on the slabs is untested.", "warnings": ["Nothing tests how far the two crystals would react in time, or whether this interface could be grown. Other faces, endings or oxygen contents can give very different values."], "substrate": {"formula": "BP", "space_group": "F-43m", "lattice_lengths_A": [4.527, 4.527, 4.527], "face": "(110)", "cells_in_the_ending": 1, "outer_planes_before_relaxing": "BP, BP at 1.6 Å", "on_the_relaxed_bare_face": "each element's outermost atom lies at a depth of 0.0 Å for P and 0.5 Å for B", "hse06_gap_eV": 1.95, "r2scan_rvv10_gap_without_spin_orbit_coupling_eV": 1.38, "spin_orbit_coupling_included": false, "bare_ionisation_energy_eV": 6.09, "bare_electron_affinity_eV": 4.14}, "film": {"formula": "Mg2Ge", "space_group": "Fm-3m", "lattice_lengths_A": [6.343, 6.343, 6.343], "face": "(110)", "cells_in_the_ending": 1, "outer_planes_before_relaxing": "Mg₂Ge, Mg₂Ge at 2.2 Å", "on_the_relaxed_bare_face": "each element's outermost atom lies at a depth of 0.0 Å for Ge and 0.1 Å for Mg", "note": "The lattice lengths are the unstrained crystal's, and the bare levels the strained film's.", "hse06_gap_eV": 0.42, "r2scan_rvv10_gap_without_spin_orbit_coupling_eV": 0.39, "spin_orbit_coupling_included": true, "bare_ionisation_energy_eV": 4.16, "bare_electron_affinity_eV": 3.73}, "fit": "1 cell of Mg₂Ge(110) on 2 of BP(110), with [1-10] along [001], in 29.0 Å² and 86 atoms; the film is strained by +0.9% and +0.9% in the plane and −0.4% along its normal", "values": {"valence_offset_eV": 0.7, "conduction_offset_eV": -0.83, "work_of_separation_J_per_m2": 1.57, "shortest_distance_across_A": 2.23, "interface_dipole_eV": -1.23, "alignment": "straddling (type I), with the lower conduction edge in Mg₂Ge and the higher valence edge in Mg₂Ge"}, "standard_errors": {}, "definitions": {"valence_offset_eV": "The film's valence edge less the substrate's.", "conduction_offset_eV": "The film's conduction edge less the substrate's.", "work_of_separation_J_per_m2": "The energy to part the interface into two relaxed slabs, with the film still strained.", "shortest_distance_across_A": "The shortest distance between an atom of the substrate and one of the film.", "interface_dipole_eV": "How far joining raises the film's levels against the substrate's, from where a common vacuum level puts them."}, "search": ["the learned potential PET-MAD, with D3's dispersion, relaxed 32 placings, and has a work of separation of 1.59 J/m² for this one", "BP ends, before relaxing and in one cell of its face, in BP, BP at 1.6 Å", "Mg₂Ge ends, before relaxing and in one cell of its face, in Mg₂Ge, Mg₂Ge at 2.2 Å"], "other_endings": [], "bonding": "shortest distance across 2.23 Å (Ge–B, the film's atom first); contacts within 1.17 times their covalent radii and 0.7 Å of both atoms' shortest: Ge–B 3.5 per nm² at 2.23 Å, Mg–P 6.9 per nm² at 2.50 Å", "structure": {"cell_A": [[0.0, 4.527, 0.0], [-6.402, 0.0, 0.0], [0.0, 0.0, 57.6]], "symbols": "B P B P B P B P B P B P B P B P B P B P B P B P B P B P B P B P B P B P B P B P B P B P B P B P B P B P B P B P Mg Mg Ge Mg Mg Ge Mg Mg Ge Mg Mg Ge Mg Mg Ge Mg Mg Ge Mg Mg Ge Mg Mg Ge Mg Mg Ge Mg Mg Ge", "substrate_atoms": 56, "positions_from_the_learned_potential_A": [[-1.6, 2.03, 7.65], [-3.2, 1.09, 7.18], [-3.2, 0.0, 8.9], [-1.6, 3.43, 8.92], [-1.6, 2.26, 10.53], [-3.2, 1.13, 10.52], [-3.2, 0.0, 12.12], [-1.6, 3.4, 12.12], [-1.6, 2.26, 13.72], [-3.2, 1.13, 13.72], [-3.2, 0.0, 15.32], [-1.6, 3.4, 15.32], [-1.6, 2.26, 16.92], [-3.2, 1.13, 16.92], [-3.2, 0.0, 18.52], [-1.6, 3.4, 18.52], [-1.6, 2.26, 20.13], [-3.2, 1.13, 20.13], [-3.2, 0.0, 21.73], [-1.6, 3.4, 21.73], [-1.6, 2.26, 23.32], [-3.2, 1.14, 23.32], [-3.2, 4.51, 24.9], [-1.59, 3.39, 24.92], [-1.59, 2.26, 26.51], [-3.2, 1.18, 26.49], [-3.2, 4.34, 27.78], [-1.61, 3.38, 28.13], [-4.8, 2.03, 7.65], [-6.4, 1.09, 7.18], [-6.4, 0.0, 8.9], [-4.8, 3.43, 8.92], [-4.8, 2.26, 10.53], [-6.4, 1.13, 10.52], [0.0, 0.0, 12.12], [-4.8, 3.4, 12.12], [-4.8, 2.26, 13.72], [0.0, 1.13, 13.72], [0.0, 0.0, 15.32], [-4.8, 3.4, 15.32], [-4.8, 2.26, 16.92], [0.0, 1.13, 16.92], [0.0, 0.0, 18.52], [-4.8, 3.4, 18.52], [-4.8, 2.26, 20.13], [0.0, 1.13, 20.13], [0.0, 0.0, 21.73], [-4.8, 3.4, 21.73], [-4.81, 2.26, 23.32], [-0.0, 1.13, 23.34], [-0.0, 0.0, 24.95], [-4.81, 3.39, 24.92], [-4.81, 2.26, 26.5], [-0.0, 1.13, 26.59], [-0.0, 4.5, 28.17], [-4.8, 3.38, 28.13], [-1.73, 0.43, 50.33], [-4.65, 0.43, 50.33], [-3.19, 2.69, 50.42], [-4.77, 2.69, 48.19], [-1.61, 2.69, 48.19], [-6.39, 0.43, 48.23], [-1.59, 0.43, 45.94], [-4.79, 0.43, 45.94], [-3.19, 2.7, 45.94], [-4.79, 2.7, 43.7], [-1.59, 2.7, 43.7], [-6.39, 0.43, 43.7], [-1.59, 0.43, 41.47], [-4.79, 0.43, 41.47], [-3.19, 2.7, 41.47], [-4.79, 2.7, 39.24], [-1.59, 2.7, 39.24], [-6.39, 0.43, 39.24], [-1.59, 0.43, 37.0], [-4.79, 0.43, 37.0], [-3.19, 2.7, 37.0], [-4.8, 2.69, 34.78], [-1.58, 2.7, 34.78], [-6.39, 0.43, 34.77], [-1.62, 0.42, 32.55], [-4.77, 0.43, 32.54], [-3.19, 2.69, 32.61], [-4.87, 2.66, 30.51], [-1.51, 2.66, 30.51], [-6.39, 0.49, 30.34]], "relaxed_positions_A": [[-1.6, 2.03, 7.65], [-3.2, 1.09, 7.18], [-3.2, 0.0, 8.9], [-1.6, 3.43, 8.92], [-1.6, 2.26, 10.53], [-3.2, 1.13, 10.52], [-3.2, 0.0, 12.12], [-1.6, 3.4, 12.12], [-1.6, 2.26, 13.72], [-3.2, 1.13, 13.72], [-3.2, 0.0, 15.32], [-1.6, 3.4, 15.32], [-1.6, 2.26, 16.92], [-3.2, 1.13, 16.92], [-3.2, 0.0, 18.52], [-1.6, 3.4, 18.52], [-1.6, 2.26, 20.13], [-3.2, 1.13, 20.13], [-3.2, 0.0, 21.73], [-1.6, 3.4, 21.73], [-1.6, 2.27, 23.32], [-3.2, 1.14, 23.32], [-3.2, 4.51, 24.9], [-1.59, 3.4, 24.93], [-1.59, 2.26, 26.51], [-3.2, 1.18, 26.49], [-3.2, 4.33, 27.77], [-1.61, 3.39, 28.14], [-4.8, 2.03, 7.65], [-6.4, 1.09, 7.18], [-6.4, 0.0, 8.9], [-4.8, 3.43, 8.92], [-4.8, 2.26, 10.53], [-6.4, 1.13, 10.52], [0.0, 0.0, 12.12], [-4.8, 3.4, 12.12], [-4.8, 2.26, 13.72], [0.0, 1.13, 13.72], [0.0, 0.0, 15.32], [-4.8, 3.4, 15.32], [-4.8, 2.26, 16.92], [0.0, 1.13, 16.92], [0.0, 0.0, 18.52], [-4.8, 3.4, 18.52], [-4.8, 2.26, 20.13], [0.0, 1.13, 20.13], [0.0, 0.0, 21.73], [-4.8, 3.4, 21.73], [-4.81, 2.27, 23.32], [0.0, 1.13, 23.34], [0.0, 0.01, 24.95], [-4.81, 3.4, 24.92], [-4.81, 2.26, 26.51], [0.0, 1.13, 26.6], [0.0, 4.5, 28.18], [-4.8, 3.38, 28.14], [-1.74, 0.41, 50.37], [-4.66, 0.41, 50.37], [-3.19, 2.67, 50.46], [-4.77, 2.67, 48.23], [-1.62, 2.67, 48.23], [-6.39, 0.41, 48.27], [-1.59, 0.41, 45.98], [-4.79, 0.41, 45.98], [-3.19, 2.67, 45.98], [-4.79, 2.67, 43.74], [-1.59, 2.67, 43.74], [-6.39, 0.41, 43.74], [-1.59, 0.41, 41.51], [-4.79, 0.41, 41.51], [-3.19, 2.67, 41.51], [-4.79, 2.67, 39.27], [-1.59, 2.67, 39.27], [-6.39, 0.41, 39.27], [-1.59, 0.41, 37.04], [-4.79, 0.41, 37.04], [-3.19, 2.67, 37.04], [-4.81, 2.67, 34.81], [-1.58, 2.67, 34.81], [-6.39, 0.41, 34.79], [-1.62, 0.39, 32.57], [-4.76, 0.39, 32.57], [-3.19, 2.67, 32.63], [-4.86, 2.62, 30.52], [-1.52, 2.63, 30.52], [-6.4, 0.45, 30.36]], "largest_force_eV_per_A": 0.024}, "run_times": ["structure search with the learned potential PET-MAD and D3 (86 atoms): 137 s on 16 vCPUs (Intel Xeon).", "r²SCAN+rVV10 potentials and edges of a bulk crystal in our DFT code, 2 runs (2 to 3 atoms): 4 to 6 s each on 16 vCPUs (AMD EPYC, Intel Xeon).", "HSE06 band edges of a bulk crystal in our DFT code, 2 runs (2 to 3 atoms): 7 to 9 s each on 16 vCPUs (AMD EPYC, Intel Xeon).", "r²SCAN+rVV10 relaxation of a slab in our DFT code, 3 runs (30 to 86 atoms): 39 to 206 s each on 16 vCPUs (AMD EPYC, Intel Xeon).", "r²SCAN+rVV10 single point of a slab in our DFT code, 3 runs (30 to 86 atoms): 15 to 82 s each on 16 vCPUs (AMD EPYC)."]}